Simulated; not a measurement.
{"formula": "LaGdV2O8", "space_group": "I-4m2", "property": "magnetic ground state among collinear orders", "method": {"name": "r²SCAN", "program": "dft", "known_error": "On compounds whose moments are Gd's in our tests, it told rightly whether a magnet has a net moment or is an antiferromagnet in 74 of 88, and gave a net moment to 14 of the 68 antiferromagnets. Its competing phases and elements may have used any of our builds. Put on one zero, their energies agreed within 0.13 meV per atom in nine of ten, but about one magnetic run in fifty ended in another state."}, "notes": ["The moments are spins alone, and a site's is that within a sphere whose radius is about 0.4 of its atom's shortest bond.", "In a wide-gap oxide of Ti, V, Nb, Ta, Mo or W, the gap in r²SCAN is typically 0 to 15% below the measured edge of absorption, by our tests."], "caution": "Some of these results are doubtful; see the notes after them.", "values": {"magnetic_order": "ferromagnetic", "kind_of_order_is_decided_in_this_method": false, "net_moment_μB_per_formula_unit": 7.0, "magnetisation_T": 0.47, "site_moments_μB": {"Gd": 6.9}, "list_of_orders": [{"order": "spins opposed in half of the Gd–Gd pairs at 6.11 Å, all at 6.44 Å and all at 7.34 Å", "energy_meV_per_magnetic_atom": 0.0}, {"order": "spins opposed in half of the Gd–Gd pairs at 6.11 Å, all at 6.44 Å and half at 7.34 Å", "energy_meV_per_magnetic_atom": 0.0}, {"order": "parallel spins", "energy_meV_per_magnetic_atom": 0}, {"order": "spins opposed in half of the Gd–Gd pairs at 6.11 Å, none at 6.44 Å and all at 7.34 Å", "energy_meV_per_magnetic_atom": 0.0}, {"order": "spins opposed in all of the Gd–Gd pairs at 6.11 Å, none at 6.44 Å and none at 7.34 Å", "energy_meV_per_magnetic_atom": 0.1}]}, "structure": {"cell": {"a": 7.342, "c": 6.442}, "sites": [["La", "2a", 0, 0, 0], ["Gd", "2c", 0, 0.5, 0.25], ["V", "2b", 0, 0, 0.5], ["V", "2d", 0, 0.5, 0.75], ["O", "8i", 0.183, 0, 0.6649], ["O", "8i", 0.3237, 0, 0.0771]], "relaxed_in": "r²SCAN", "starting_structure": "a guess, made by putting other elements into another crystal's structure, and relaxing or resizing it with learned potentials"}, "ground_state": {"method": "r²SCAN", "program": "dft", "energy_above_hull_meV_per_atom": 10}, "notes_on_the_results": {"notes": ["By their coarse meshes of k-points, the list's energies can be several meV off.", "The lowest orders that were compared lie within 1 meV per magnetic atom of each other, so in this method the crystal would order only below about 10 K, if at all, unless other pairs of spins couple more strongly.", "The magnetic order is undecided, since the lowest states are too close to rank with confidence. One of them has opposed spins and no net moment, and the values are for another.", "This is the lowest state found from five collinear starts. The list's distances and energies, per Gd, are from rougher runs with fewer k-points, on the structure relaxed from parallel spins. With the full k-points, and relaxed only where that promised a gain, the best other state lies within 0.1 meV per Gd of it."]}}